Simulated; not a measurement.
{"property": "how strain changes a point defect's energies", "host": "wurtzite ZnO", "formula": "ZnO", "defect": "Cu on a site of Zn paired with an interstitial Li", "symbol": "Cu_Zn–Li_i", "method": "Plane-wave PAW DFT, in a supercell of 300 sites with one k-point at Γ, Gaussian smearing of 0.01 eV and no symmetry, at 0 K and without vibrations, dispersion or spin–orbit coupling. Each charge starts from its own lowest site, structure and spin, which a search of many sites, rebonded shapes and random moves had found in r²SCAN and HSE06, without strain and with an older build. HSE06 relaxed the atoms to 0.005 eV/Å without strain, and to 0.01 at each strain of the series. DD-r²SCAN and r²SCAN each moved the atoms again, without strain. Each method has its own lattice and elastic constants, and its cutoff's middle is 510 eV in HSE06, 570 eV in DD-r²SCAN and 570 eV in r²SCAN. DD-r²SCAN is a dielectric-dependent global hybrid on r²SCAN, whose 23.1% of exact exchange is the inverse of r²SCAN's optical permittivity. Each relaxed cell was searched for lower electronic states, with an open shell's net spin held. A strained one starts from the unstrained structure and magnetic order, so another form may come lower under strain. Dipoles come from the stress less the perfect supercell's, averaged over the defect's own symmetry. Charged formation energies have Kumagai and Oba's correction, with r²SCAN's static permittivity and its slope in the strain. Their dipoles take the band edge's own slope, in place of the program's estimated offset.", "known_error": "Against measurements, and as a share of their mean size, HSE06 missed the volumes of 12 dopants in Si, Ge, GaAs and diamond by 20% on average, the pressure shifts of 16 levels in Si, Ge, GaAs and InP by 19%, and the traceless dipoles of 6 defects in Si and diamond by 26%, with every clear sign right. Most of those levels' shifts are largely the band's own. No other host was checked, and so no oxide or nitride.", "definitions": "Strain and stress are positive in tension. The conventional cell's a lies along x and its b in the plane of x and y, and tensors are listed as xx, yy, zz, yz, xz and xy. The elastic dipole is minus the formation energy's slope in the strain, with the atoms' chemical potentials fixed. The relaxation volume is that energy's slope in the pressure, where 1 Å³ is 6.24 meV/GPa. It's the crystal's change of volume at a fixed number of sites. An atom's listed neighbours are only its nearest, and may leave out bonds that are over about a tenth longer. A charged defect's values depend on where its electrons go, and have the Fermi level tied to the valence band's top unless they name the conduction band. Where a strain splits either edge, dipoles and slopes take its mean, while the series takes the highest valence state and the lowest conduction one. Under biaxial strain the crystal is a film on the named plane with a free face, and under uniaxial stress a bar along the named direction with free sides, both by linear elasticity. Slopes are for the printed orientation under each equivalent plane or direction. The series takes at each sign the one that lowers the energy most, as if the defect could turn. Each charge is oriented and turned by itself, so the difference of two charges' printed slopes needn't be a level's. The values hold only for the printed form and its copies under the host's symmetry. Any form on an unlike site or along an unlike bond (basal instead of along c, or the reverse) wasn't strained, though it can lie close in energy and have slopes of the other sign.", "notes": [], "host_crystal": {"space_group": "P6_3mc", "a_b_c_Å": {"HSE06": [3.249, 3.249, 5.221], "DD-r²SCAN": [3.226, 3.226, 5.176], "r²SCAN": [3.236, 3.236, 5.211]}, "volume_per_atom_Å3": {"HSE06": 11.94, "DD-r²SCAN": 11.66, "r²SCAN": 11.81}, "bulk_modulus_GPa": {"HSE06": 145, "DD-r²SCAN": 158, "r²SCAN": 150}, "elastic_constants_in_HSE06_GPa": {"C11": 213, "C12": 121, "C13": 105, "C33": 219, "C44": 43, "C66": 46}, "band_gap_eV": {"HSE06": 2.52, "DD-r²SCAN": 3.41, "r²SCAN": 1.26}, "gap_under_pressure_meV_per_GPa": {"HSE06": 16.1, "DD-r²SCAN": 15.4, "r²SCAN": 10.3}, "dipole_to_add_per_unit_charge_for_the_conduction_band_in_HSE06_eV": [1.6, 1.6, 3.6, 0.0, 0.0, 0.0]}, "states": [{"charge": 1, "net_spin_μB": 1, "structure_in_HSE06": {"point_group_within_0.04_Å": "1", "in_words": "One Cu has 3 O at 1.88 to 1.96 Å and 1 Li at 2.42 Å, and lies 0.33 Å from a site of Zn, which in the perfect crystal has 4 neighbours at a mean 1.98 Å. One Li lies between the sites, with 3 O at 1.87 to 1.97 Å, 1 Cu at 2.42 Å and 5 Zn at 2.42 to 2.54 Å. The largest moments, in μB, are 0.76 on Cu.", "nearest_atoms_Å": ["Cu 0.04 0.95 -0.74", "Li -0.04 -0.95 0.75", "O -0.03 0.73 1.55", "O -0.09 2.79 -1.11", "O 1.52 -0.20 -1.03", "O -1.57 -0.13 -1.04", "O 1.50 -1.95 1.49", "O -1.58 -1.93 1.48", "Zn -1.75 -2.06 -0.56", "Zn 1.67 -2.12 -0.53", "Zn 1.66 -0.06 2.27", "Zn -1.74 -0.05 2.25", "Zn -0.05 -3.02 2.23"]}, "Bader_charges_and_volumes_in_HSE06": "Cu +1.19 e and 10.7 Å³; Li +0.88 e and 2.7 Å³; the perfect host's O -1.31 e and 13.4 Å³; the perfect host's Zn +1.31 e and 10.4 Å³", "elastic_dipole_eV": {"HSE06": [4.2, 6.1, 5.0, 0.6, 0.1, -1.1], "DD-r²SCAN": [4.6, 6.4, 4.3, 0.6, 0.2, -1.2], "r²SCAN": [4.3, 6.4, 5.2, 0.7, 0.2, -1.2]}, "relaxation_volume_Å3": {"HSE06": 5.6, "DD-r²SCAN": 5.1, "r²SCAN": 5.7}, "relaxation_volume_with_the_Fermi_level_at_the_conduction_band_Å3": {"HSE06": 8.2, "DD-r²SCAN": 7.6, "r²SCAN": 7.3}, "slopes_of_the_formation_energy": {"meV_per_%_of_biaxial_strain": {"(0 0 1)": {"HSE06": -56, "DD-r²SCAN": -65, "r²SCAN": -55}}, "meV_per_%_of_strain_under_uniaxial_stress": {"[1 0 0]": {"HSE06": -2, "DD-r²SCAN": -5, "r²SCAN": 1}, "[1 1 0]": {"HSE06": -9, "DD-r²SCAN": -9, "r²SCAN": -7}, "[0 1 0]": {"HSE06": -36, "DD-r²SCAN": -40, "r²SCAN": -37}}}}, {"charge": 0, "net_spin_μB": 0, "structure_in_HSE06": {"point_group_within_0.1_Å": "m", "in_words": "One Cu lies between the sites, with 2 O at 1.81 to 1.84 Å, 1 Li at 2.20 Å and 1 Zn at 2.44 Å. One Li lies between the sites, with 3 O at 1.86 to 1.98 Å, 1 Cu at 2.20 Å, 2 Zn at 2.44 Å and 1 Zn at 2.65 Å. A site of Zn, which in the perfect crystal has 4 neighbours at a mean 1.98 Å, is empty, with 3 O at 2.01 to 2.08 Å and 1 O at 2.39 Å from its middle. The host's other largest moves are O by 0.41 Å.", "nearest_atoms_Å": ["Cu 0.00 0.60 0.89", "Li 0.00 -0.45 -1.05", "O 0.00 -0.14 2.55", "O 0.00 1.74 -0.55", "O 1.67 -1.13 -0.60", "O -1.67 -1.13 -0.60", "O 0.00 -0.21 -3.01", "Zn 1.76 -1.17 -2.57", "Zn 0.00 1.88 2.96", "Zn -1.76 -1.17 -2.57", "Zn 0.00 1.74 -2.55"]}, "Bader_charges_and_volumes_in_HSE06": "Cu +0.59 e and 13.5 Å³; Li +0.87 e and 2.7 Å³", "elastic_dipole_eV": {"HSE06": [6.2, 7.4, 9.2, 1.8, 0.0, 0.0], "DD-r²SCAN": [6.2, 7.4, 9.4, 1.5, 0.0, 0.0], "r²SCAN": [6.2, 7.4, 9.1, 1.6, 0.0, 0.0]}, "relaxation_volume_Å3": {"HSE06": 8.5, "DD-r²SCAN": 7.8, "r²SCAN": 8.1}, "slopes_of_the_formation_energy": {"meV_per_%_of_biaxial_strain": {"(0 0 1)": {"HSE06": -48, "DD-r²SCAN": -40, "r²SCAN": -44}}, "meV_per_%_of_strain_under_uniaxial_stress": {"[1 0 0]": {"HSE06": -5, "DD-r²SCAN": -2, "r²SCAN": -3}, "[1 1 0], [0 1 0]": {"HSE06": -18, "DD-r²SCAN": -15, "r²SCAN": -16}}}}], "levels": [{"transition": "(+1/0)", "above_the_valence_band_eV": {"HSE06": 1.65, "DD-r²SCAN": 2.3, "r²SCAN": 0.63}, "growth_of_its_distance_from_the_valence_band_meV_per_GPa": {"HSE06": 18, "DD-r²SCAN": 17, "r²SCAN": 15}, "growth_of_its_distance_from_the_conduction_band_meV_per_GPa": {"HSE06": -1, "DD-r²SCAN": -2, "r²SCAN": -5}}], "agreement_of_the_methods": "Each of the defect's volumes and slopes has 3 methods. Of the 10 that aren't close to zero, they agree on every sign, and their range is a median 13% of the largest size. They agree on the order of the charges' volumes.", "series_in_HSE06": {"hydrostatic_pressure": {"volume_change_%": [-1.5, 0.0, 1.5], "pressure_GPa": [2.25, 0.0, -2.1], "band_gap_eV": [2.559, 2.524, 2.489], "charge_+1": {"change_in_formation_energy_meV": [75, 0, -77], "the_same_at_the_conduction_band_meV": [110, 0, -112], "mean_distance_from_Cu_to_its_3_nearest_O_Å": [1.906, 1.91, 1.915], "mean_distance_from_Li_to_its_3_nearest_O_Å": [1.935, 1.936, 1.938]}, "charge_0": {"change_in_formation_energy_meV": [114, 0, -116], "mean_distance_from_Cu_to_its_2_nearest_O_Å": [1.825, 1.826, 1.827], "mean_distance_from_Li_to_its_3_nearest_O_Å": [1.885, 1.898, 1.911]}, "(+1/0)_above_the_valence_band_eV": [1.684, 1.646, 1.607]}, "biaxial_strain_on_(0 0 1)": {"strain_%": [-2.0, -1.0, 0.0, 1.0, 2.0], "stress_GPa": [-4.88, -2.39, 0.0, 2.27, 4.43], "volume_change_per_unit_strain": 1.04, "band_gap_eV": [2.508, 2.519, 2.524, 2.523, 2.516], "rise_of_the_valence_top_beyond_its_mean_slope_meV": [2, 1, 0, 1, 3], "charge_+1": {"change_in_formation_energy_meV": [115, 56, 0, -56, -118], "the_same_at_the_conduction_band_meV": [99, 51, 0, -57, -126], "mean_distance_from_Cu_to_its_3_nearest_O_Å": [1.89, 1.9, 1.91, 1.924, 1.99], "mean_distance_from_Li_to_its_3_nearest_O_Å": [1.901, 1.918, 1.936, 1.955, 1.992]}, "charge_0": {"change_in_formation_energy_meV": [74, 42, 0, -56, -132], "mean_distance_from_Cu_to_its_2_nearest_O_Å": [1.832, 1.83, 1.826, 1.823, 1.822], "mean_distance_from_Li_to_its_3_nearest_O_Å": [1.894, 1.897, 1.898, 1.898, 1.901]}, "(+1/0)_above_the_valence_band_eV": [1.605, 1.631, 1.646, 1.645, 1.632]}, "uniaxial_stress_along_[1 0 0]_unless_another_is_named": {"strain_%": [-1.0, 0.0, 1.0], "stress_GPa": [-1.33, 0.0, 1.3], "volume_change_per_unit_strain": 0.29, "band_gap_eV": [2.506, 2.524, 2.507], "rise_of_the_valence_top_beyond_its_mean_slope_meV": [17, 0, 16], "charge_+1": {"direction": ["[1 0 0]", null, "[0 1 0]"], "change_in_formation_energy_meV": [19, 0, -21], "the_same_at_the_conduction_band_meV": [1, 0, -38], "mean_distance_from_Cu_to_its_3_nearest_O_Å": [1.906, 1.91, 1.914], "mean_distance_from_Li_to_its_3_nearest_O_Å": [1.932, 1.936, 1.942]}, "charge_0": {"direction": ["[1 0 0]", null, "[1 1 0]"], "change_in_formation_energy_meV": [3, 0, -20], "mean_distance_from_Cu_to_its_2_nearest_O_Å": [1.826, 1.826, 1.824], "mean_distance_from_Li_to_its_3_nearest_O_Å": [1.897, 1.898, 1.898]}, "(+1/0)_above_the_valence_band_eV": [1.63, 1.646, 1.647]}}, "run_times": ["HSE06 relaxation and search for lower states of the perfect supercell, in the DFT code (300 atoms): 42 s on one H200.", "HSE06 relaxation and search for lower states, in the DFT code, 2 runs (301 atoms): 58 to 100 s each on one H100.", "HSE06 relaxations and searches for lower states under strain of the perfect supercell, in the DFT code, 5 runs (300 atoms): 83 to 149 s each on one H200.", "HSE06 relaxations and searches for lower states under strain, in the DFT code, 2 runs (301 atoms): 439 to 754 s each on one H100.", "DD-r²SCAN relaxation and search for lower states of the perfect supercell, in the DFT code (300 atoms): 66 s on one H200.", "DD-r²SCAN relaxation and search for lower states, in the DFT code, 2 runs (301 atoms): 83 to 155 s each on one H100.", "r²SCAN relaxation and search for lower states of the perfect supercell, in the DFT code (300 atoms): 86 s on 32 vCPUs (AMD EPYC).", "r²SCAN relaxation and search for lower states, in the DFT code, 2 runs (301 atoms): 291 to 341 s each on 32 vCPUs (AMD EPYC, Intel Xeon)."]}